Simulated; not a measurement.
{"series": "Two layers of PtS₂, antiparallel", "what_changes": "the vertical field", "about": "These values are gathered from the members' own records, and the series may have further members that aren't given here. A pair of members is compared in the methods that have both. The methods disagree on it if two put it in opposite orders, each by more than any stated margin, and it's otherwise too close to tell if one is within that margin. Signs are counted likewise. A percentage is null where the mean size is within the margin. Agreement between methods doesn't show that they're right.", "quantities": [{"quantity": "the gap in the first hollow (AbC AcB), in eV", "methods_and_checks": ["Plane-wave PAW DFT in VASP, for free-standing layers with static nuclei, each in its method's own structure. Any values in HSE06 or the RPA are instead single points on the r²SCAN+rVV10 structures. Each layer's type of structure is assumed, and it may never have been made in that form. A stacking's letters are its planes' sites from the bottom, with capitals for the anions and a space between layers. A step is the electrostatic potential in the vacuum above less that below. The response to a field wasn't checked against measurements. The atoms are held."], "members": [{"member": "−2 V/nm", "r²SCAN+rVV10": 1.322, "LDA": 0.899, "HSE06": 1.904}, {"member": "−1 V/nm", "r²SCAN+rVV10": 1.342, "LDA": 0.908}, {"member": "−0.4 V/nm", "r²SCAN+rVV10": 1.351, "LDA": 0.913}, {"member": "0 V/nm", "r²SCAN+rVV10": 1.356, "LDA": 0.916, "HSE06": 1.944}, {"member": "+0.4 V/nm", "r²SCAN+rVV10": 1.359, "LDA": 0.918}, {"member": "+1 V/nm", "r²SCAN+rVV10": 1.361, "LDA": 0.921}, {"member": "+2 V/nm", "r²SCAN+rVV10": 1.36, "LDA": 0.925, "HSE06": 1.944}], "agreement": {"margin": 0.003, "all methods": {"on_each_member's_sign": {"agree": 7, "disagree": 0}, "on_each_pair's_order": {"agree": 15, "disagree": 0, "too_close_to_tell": 6}}, "LDA against r²SCAN+rVV10": {"on_each_member's_sign": {"agree": 7, "disagree": 0}, "on_each_pair's_order": {"agree": 16, "disagree": 0, "too_close_to_tell": 5}, "mean_difference": -0.436, "mean_absolute_difference_as_percent_of_the_mean_size": 32.3, "mean_absolute_difference_in_changes_between_members_as_percent_of_their_mean_size": 44.1}, "HSE06 against r²SCAN+rVV10": {"on_each_member's_sign": {"agree": 3, "disagree": 0}, "on_each_pair's_order": {"disagree": 0}, "mean_difference": 0.585, "mean_absolute_difference_as_percent_of_the_mean_size": 43.4, "mean_absolute_difference_in_changes_between_members_as_percent_of_their_mean_size": 15.8}}}, {"quantity": "the energy of the bridge over the first hollow (AbC AcB), in meV per cell"}]}